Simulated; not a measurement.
{"formula": "InZr5S8", "space_group": "C2/m", "property": "plasma frequency and Fermi velocity", "method": {"name": "r²SCAN", "program": "The DFT code and BoltzTraP2 26.3.1", "known_error": "In our tests on 28 metals, its plasma frequencies missed the measured ones by 13% in the median and were mostly too high, most of all in the magnets Fe and FeSn, at 1.7 and 2.6 times the measured."}, "notes": ["BoltzTraP2 interpolated the bands from 3930 irreducible k-points. The sums over the Fermi surface are at 300 K, without spin–orbit coupling. The plasma frequency is Drude's, unscreened. All electrons are taken to have one mean free path λ, which isn't calculated. Correlations that make electrons heavier are left out."], "caution": "The crystal's structure or ground state is in some doubt; see the notes after the results.", "values": {"plasma_frequency_eV": 1.88, "rms_fermi_velocity_1e5_m_per_s": 2.25, "resistivity_times_mean_free_path_1e-16_ohm_m2": 34.3, "lowest_plasma_frequency_eV": 1.22, "highest_plasma_frequency_eV": 2.65, "resistivity_times_mean_free_path_along_best_axis_1e-16_ohm_m2": 18.7, "resistivity_times_mean_free_path_along_worst_axis_1e-16_ohm_m2": 73.4}, "structure": {"cell": {"a": 18.673, "b": 3.615, "c": 9.448, "beta": 104.11}, "sites": [["In", "2a", 0, 0, 0], ["Zr", "2d", 0, 0.5, 0.5], ["Zr", "4i", 0.1653, 0, 0.4912], ["Zr", "4i", 0.2062, 0, 0.8486], ["S", "4i", 0.076, 0, 0.6647], ["S", "4i", 0.2594, 0, 0.3288], ["S", "4i", 0.339, 0, 0.0017], ["S", "4i", 0.4114, 0, 0.6723]], "relaxed_in": "r²SCAN", "starting_structure": "a guess, made by putting other elements into another crystal's structure, and relaxing or resizing it with learned potentials"}, "ground_state": {"method": "r²SCAN", "program": "dft", "energy_above_hull_meV_per_atom": 59, "magnetic_order": "none", "kind_of_order_is_decided_in_this_method": false}, "notes_on_the_results": {"notes": ["The plasma frequency is 2.65 eV along b, 1.45 at 7° from [10−1] and 1.22 at 30° from [101], with a root mean square of 1.88. On their own k-mesh, these sums have 0.59 states per eV and atom at the Fermi level.", "The resistivity times λ is 18.7 × 10⁻¹⁶ Ω m² along b, 49.3 at 5° from [10−1] and 73.4 at 29° from the normal to the ab plane, with a harmonic mean of 34.3.", "The remaining notes are on the crystal's structure and ground state.", "The magnetic order is undecided, since the lowest states are too close to rank with confidence."]}, "run_times": {"this_property": ["r²SCAN single point with band energies, 11 runs (14 atoms, 192 k-points): from 17 s (bands at 74 k-points) to 63 s (bands at 1,310 k-points) on 16 vCPUs (AMD EPYC), summing to 6.9 min.", "BoltzTraP2, band interpolation and Boltzmann transport, 4 runs (14 atoms, 5 bands): from 2 s (74 irreducible k-points) to 7 s (1,352 irreducible k-points) on 4 vCPUs (AMD EPYC), summing to 13 s.", "BoltzTraP2, band interpolation and Boltzmann transport (14 atoms, 5 bands, 3,930 irreducible k-points): 38 s on 32 vCPUs (AMD EPYC).", "Together these used 2.2 vCPU-hours."]}}